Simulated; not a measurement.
{"property": "nucleation of a metal on a surface: a small cluster, flat against heaped", "metal": "Mo", "atoms": 3, "substrate": "bare α-Al₂O₃(0001)", "series": ["Mo clusters on bare α-Al₂O₃(0001), by the number of atoms", "Clusters of 3 atoms on bare α-Al₂O₃(0001), by the metal", "Clusters of 3 Mo atoms, by the substrate"], "slab": "The slab was cut from the bulk crystal, with 4 Al–O₃–Al layers, of which the lowest is held. Its back is bare and relaxed. Its cell has 140 atoms.", "method": "Plane-wave PAW DFT, with a dipole correction, a 2×2 k-mesh and 0.03 eV of Gaussian smearing, from which the energies are extrapolated to none. r²SCAN+rVV10 (cutoff 570 eV) chose the structures. PBEsol (510 eV) and rev-vdW-DF2 (510 eV) relaxed those again wherever they give a value, with no wider search. All are on r²SCAN+rVV10's lattice. In the DFT code each final energy had a search for lower electronic states with collinear spins, which doesn't try every magnetic order. There is no spin–orbit, zero-point or thermal term, and no vibrations were calculated. The free atom is in each method's lowest state, which needn't be the real atom's.", "search": "The learned potentials PET-MAD-S v1.6.0 and PET-OMat-S v1.0.0 (with D3) and a third one relaxed 370 random, grown and altered starts, and any that split or came within 4.3 Å of its periodic image was dropped. r²SCAN+rVV10 at 450 eV on a 1×1 k-mesh shifted off Γ began to relax 16 of their low structures, and went on with 4, of which 3 had the full settings. A potential also chose some of the relaxations' steps, but every structure here ends on DFT's own forces (at most 0.06 eV/Å, or 0.08 in the other relaxed methods).", "definitions": "A cluster is heaped if an atom sits on top of others, or stands over 1.2 Å above one and clearly further from the slab, so an upright one counts. Any other is called flat, and can be tilted, puckered or even three-dimensional. Either may be a saddle. One under which a bond of the slab has parted counts apart, as reacted. Reactions, alloying and defects weren't searched for. But for their difference, the energies are of the lower of flat and heaped, and a positive binding is a gain.", "known_errors": "This method missed our own marks against measurements. In r²SCAN+rVV10, dimers' binding on metals had a median error of 47% (0.09 eV; always guessing the measured median gives 34%), too strong in 6 of 14, with the right sign in 10 of 11 changes over 0.1 eV. Lone atoms' binding, nearly all on metals, had a median error of 26% (0.53 eV; always guessing the measured median gives 15%), too strong in 21 of 26, with the right sign in 48 of 62 changes over 0.1 eV. Whether the flat cluster of six is the lower gave the observed wetting in 50 of 59 pairs, and wrongly said 'wets' in 9 and 'does not wet' in 0, while guessing that metals alone are wetted gets 50. No nitride, silica or passivated face was among these. A search of twice the effort from another seed, on 25 random pairs of this sort, ended over 0.1 eV lower for 8 of 129 structures and as much higher for 1 (by at most 1.2 eV, or 11% of that one's binding against free atoms). It found 6 forms that the first hadn't, and missed 3. With a denser mesh (and a metal one layer thicker) or a wider sheet, the binding per atom of 12 clusters of four against free atoms moved by at most 0.09 eV (2%). Heaped less flat moved by at most 0.11 eV (10% of its mean size), but for one case whose new search missed the lowest heap, by 2.0 eV.", "note": "Its flat form's atoms differ in height by 1.6 Å, so that form isn't a level layer.", "energies_eV": {"heaped less flat, for the whole cluster (positive if flat is lower)": {"r²SCAN+rVV10": 0.35, "PBEsol": 0.26, "rev-vdW-DF2": 0.2}, "binding per atom, against lone adatoms": {"r²SCAN+rVV10": 1.79, "PBEsol": 2.58, "rev-vdW-DF2": 2.4}, "binding of the last atom, against a lone adatom": {"r²SCAN+rVV10": 2.76, "PBEsol": 3.88, "rev-vdW-DF2": 3.53}, "energy per atom over the bulk metal": {"r²SCAN+rVV10": 2.91, "PBEsol": 2.94, "rev-vdW-DF2": 2.78}, "binding per atom, against free atoms": {"r²SCAN+rVV10": 3.07, "PBEsol": 4.18, "rev-vdW-DF2": 3.98}}, "agreement_on_the_sign": {"heaped less flat, for the whole cluster (positive if flat is lower)": "all 3 methods agree", "binding per atom, against lone adatoms": "all 3 methods agree"}, "structures_in_r²SCAN+rVV10": {"surface_cell_ang": [[12.58, 0.0], [-6.29, 10.89]], "flat": {"shape": "planar", "raised_atoms": 0, "distances_between_neighbours_ang": [2.2, 2.26, 2.34], "each_atom's_nearest_in_the_slab_ang": ["O 2.30, O 2.49, O 2.57", "O 2.19, O 2.22, O 2.32", "Al 2.68"], "heights_over_the_clean_slab's_highest_atom_but_H_ang": [1.72, 1.48, 3.08], "largest_move_of_a_slab_atom_but_H_ang": 0.63, "bader_charge_e": 0.54, "atoms'_Hirshfeld_moments_muB": [-0.9, 0.9, 0.1], "moment_of_the_cell_muB": 0.0, "highest_filled_and_lowest_empty_level_on_the_mesh_from_the_vacuum_eV": [-4.07, -2.84], "binding_within_the_cluster_lifted_off_and_frozen_eV": 3.98, "binding_of_that_frozen_cluster_to_the_slab_eV": 5.24, "distance_to_its_periodic_image_ang": 10.4, "atoms_from_its_middle_ang": ["Mo 1.04 -0.61 -0.38", "Mo -0.35 1.14 -0.61", "Mo -0.69 -0.53 0.99"], "nearest_slab_atoms_ang": ["O -1.57 0.37 -2.26", "O 0.97 0.86 -2.38", "O 0.19 -1.74 -2.20", "O -0.70 2.77 -2.24", "O 2.78 -1.14 -2.20", "Al -1.44 -1.30 -1.47", "Al 2.24 1.87 -1.54", "Al 1.31 -0.72 -3.23", "Al -0.45 1.33 -3.56"]}, "heaped": {"shape": "planar", "raised_atoms": 1, "distances_between_neighbours_ang": [2.16, 2.17, 2.39], "each_atom's_nearest_in_the_slab_ang": ["Al 2.76", "O 2.06, O 2.19, O 2.26", "Al 3.01, O 3.38"], "heights_over_the_clean_slab's_highest_atom_but_H_ang": [2.99, 1.4, 3.14], "largest_move_of_a_slab_atom_but_H_ang": 0.62, "bader_charge_e": 0.29, "atoms'_Hirshfeld_moments_muB": [0.0, 0.0, 0.0], "moment_of_the_cell_muB": 0.0, "highest_filled_and_lowest_empty_level_on_the_mesh_from_the_vacuum_eV": [-4.13, -2.96], "binding_within_the_cluster_lifted_off_and_frozen_eV": 4.1, "binding_of_that_frozen_cluster_to_the_slab_eV": 4.77, "distance_to_its_periodic_image_ang": 10.5, "atoms_from_its_middle_ang": ["Mo -0.64 -1.07 0.48", "Mo -0.31 0.68 -1.11", "Mo 0.95 0.39 0.63"], "nearest_slab_atoms_ang": ["O 0.87 0.24 -2.75", "O -0.79 2.17 -2.64", "O -1.65 -0.24 -2.69", "Al 2.20 1.27 -1.96", "Al -1.41 -1.89 -2.04", "Al -0.51 0.69 -4.01"]}}, "lone_adatom": {"binding_against_the_free_atom_eV": {"r²SCAN+rVV10": 1.28, "PBEsol": 1.59, "rev-vdW-DF2": 1.58}, "in_r²SCAN+rVV10": {"each_atom's_nearest_in_the_slab_ang": ["O 2.04, O 2.19"], "heights_over_the_clean_slab's_highest_atom_but_H_ang": [1.47], "largest_move_of_a_slab_atom_but_H_ang": 0.53, "bader_charge_e": 0.5, "atoms'_Hirshfeld_moments_muB": [3.5], "moment_of_the_cell_muB": 4.0, "highest_filled_and_lowest_empty_level_on_the_mesh_from_the_vacuum_eV": [-4.43, -2.96]}}, "free_atom's_unpaired_electrons": {"r²SCAN+rVV10": 6.0, "PBEsol": 6.0, "rev-vdW-DF2": 6.0, "HSE06+D3(BJ)": 6.0}, "bulk_metal_cohesive_energy_eV": {"r²SCAN+rVV10": 5.99, "PBEsol": 7.12, "rev-vdW-DF2": 6.76}, "clean_slab_in_r²SCAN+rVV10": {"band_edges_from_the_vacuum_on_a_3x3_mesh_through_Gamma_eV": [-6.64, -1.28]}, "other_runs": "Those of the lone adatom, the clean slab and the other references are in this pair's record of two atoms, and each smaller cluster's in its own.", "run_times": ["relaxations with a learned potential, and not DFT, 4 runs (143 atoms): 1 to 18 s each on one shared H100.", "search for a cluster's structures on the learned potential PET-MAD-S v1.6.0 (143 atoms): 1,107 s on 8 vCPUs (AMD EPYC).", "search for a cluster's structures on the learned potential PET-OMat-S v1.0.0 (143 atoms): 1,254 s on 8 vCPUs (AMD EPYC).", "r²SCAN+rVV10 points of a first look at a cluster, in the DFT code, 9 runs (143 atoms): 194 to 571 s each on 8 vCPUs (AMD EPYC).", "r²SCAN+rVV10 points of a first look at a cluster (first steps chosen on PET-OMat-S v1.0.0, corrected to them), in the DFT code, 3 runs (143 atoms): 181 to 218 s each on 8 vCPUs (AMD EPYC).", "r²SCAN+rVV10 points of a first look at a cluster (first steps chosen on PET-MAD-S v1.6.0, corrected to them), in the DFT code, 4 runs (143 atoms): 203 to 439 s each on 8 vCPUs (AMD EPYC).", "r²SCAN+rVV10 points that relax a cluster (first steps chosen on PET-MAD-S v1.6.0, corrected to them), in the DFT code (143 atoms): 150 s on 8 vCPUs (AMD EPYC).", "r²SCAN+rVV10 points that relax a cluster, in the DFT code, 3 runs (143 atoms): 188 to 412 s each on 8 vCPUs (AMD EPYC).", "r²SCAN+rVV10 points that relax a cluster, with the search for lower states, in the DFT code, 3 runs (143 atoms): 440 to 634 s each on 16 vCPUs (AMD EPYC).", "PBEsol points that relax a cluster, with the search for lower states, in the DFT code, 2 runs (143 atoms): 250 to 330 s each on 16 vCPUs (AMD EPYC).", "rev-vdW-DF2 points that relax a cluster, with the search for lower states, in the DFT code, 2 runs (143 atoms): 218 to 364 s each on 16 vCPUs (AMD EPYC).", "r²SCAN+rVV10 single points of a cluster lifted off its slab, with the search for lower states, in the DFT code, 2 runs (3 atoms): 104 to 109 s each on 8 vCPUs (AMD EPYC)."]}